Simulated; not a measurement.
{"series": "Interstitials at the 1/2⟨110⟩ edge dislocation in Cu", "what_changes": "the defect", "about": "These values are gathered from the members' own records, and the series may have further members that aren't given here. A pair of members is compared in the methods that have both. The methods disagree on it if two put it in opposite orders, each by more than any stated margin, and it's otherwise too close to tell if one is within that margin. Signs are counted likewise. A percentage is null where the mean size is within the margin. Agreement between methods doesn't show that they're right.", "quantities": [{"quantity": "the binding energy at the best place found, in eV (positive for attraction)", "methods_and_checks": ["Plane-wave PAW DFT, on periodic arrays of dislocations 1 to 4 nm apart. PBEsol relaxed the structures, or RPBE those of Fe, Co and Ni, and the other methods are single points. This kind of calculation narrowly missed its check against measurements. r²SCAN gave 9 of 13 bindings within a factor of 1.5 (median error 18%), while H in Al, N in Fe, O in Ta and Ag in Al were 36 to 70% too weak. Differences between like cases had 13 of 16 signs right, but a median error of 53%, where 50% was allowed. That covers only the hosts Al, Fe, Ni, Cu, Ag, Ta and W."], "members": [{"member": "H", "PBEsol": 0.12, "r²SCAN": 0.13, "RPBE": 0.1}, {"member": "He"}, {"member": "B", "r²SCAN": 0.6}, {"member": "C", "PBEsol": 0.4}, {"member": "N"}, {"member": "O", "PBEsol": 0.6, "r²SCAN": 0.6}, {"member": "F"}, {"member": "S"}, {"member": "Cl"}, {"member": "Cu", "note": "Its record lists doubts."}]}]}